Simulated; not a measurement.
{"material": "Fm-3m PbTe(100) on Fm-3m CaS(100)", "family": "junctions of semiconductors and insulators", "design": {"substrate": "CaS", "film": "PbTe", "fit": 1}, "method": "One abrupt interface between two stoichiometric slabs in vacuum, at 0 K, with the film strained to the substrate. Indices are on the axes of each space group's standard setting. Each crystal was relaxed beforehand in r²SCAN+rVV10 in VASP. The learned potential PET-MAD ranked its faces and endings, and with D3 chose the arrangement, and but for magnetic metals and some other magnets set the film's thinning and inner displacements and each slab's far face, which DFT holds as they are. r²SCAN+rVV10 in our DFT code (PAW, 480 eV, dipole correction) relaxed up to 6 Å on each side of the interface, and the same atoms of each slab alone, for up to three pairs of endings. The values are those of the pair with the highest work of separation less the cost of its two cuts, which is the potential's less what the bare slabs gain in DFT. Band edges are those of the unstrained bulk crystals in HSE06, plus any spin–orbit shift, lined up by the atoms' potentials in each slab's middle, and followed to the interface along any field there. The spin–orbit shifts of PbTe are HSE06's own, on that build. They're how far the whole zone's edges move, against the mean potential, when the coupling is turned on.", "check_against_measurements": {"summary": "The valence offsets were compared with published measurements on 103 pairs, whatever face was measured, and the conduction offsets on 40, many of them derived from measured gaps. They were 0.91 and 0.93 eV off (root mean square). Half of the valence offsets were within 0.38 eV, but 19 missed by over 1 eV, and the worst by 3.9 eV. Sorted afterwards, those with a face that is said to be made neutral by a partly filled plane, or with a warning of a field, did no better than predicting no change, and those with a gap of over 6 eV were about 1.2 eV off. The work and the dipole are unchecked. About a fifth of the library was added after this comparison: most of its magnets, ordered alloys and semimetals, every crystal of over 24 atoms, and those with Pr, Nd or a noble gas.", "properties": {"valence offset": {"bar": "missed, with a mean error in a change of 0.92 eV, against a bar of 0.35 and 1.76 for predicting no change", "least_change_taken_as_resolved": "0.95 eV"}, "conduction offset": {"bar": "missed, with a mean error in a change of 0.70 eV, against a bar of 0.35 and 1.42 for predicting no change", "least_change_taken_as_resolved": "0.95 eV"}}}, "known_limit": "Our DFT code often warns that a k-mesh, which is shifted off Γ, lacks the crystal's symmetry. For 107 bulk crystals with that warning, the HSE06 gaps were within 0.1 eV of VASP's. Its effect on the slabs is untested.", "warnings": ["Nothing tests how far the two crystals would react in time, or whether this interface could be grown. Other faces, endings or oxygen contents can give very different values."], "caution": "Some of these results are doubtful; see the notes after them.", "substrate": {"formula": "CaS", "space_group": "Fm-3m", "lattice_lengths_A": [5.684, 5.684, 5.684], "face": "(100)", "cells_in_the_ending": 1, "outer_planes_before_relaxing": "CaS, CaS at 2.8 Å", "on_the_relaxed_bare_face": "each element's outermost atom lies at a depth of 0.0 Å for S and 0.1 Å for Ca", "hse06_gap_eV": 3.39, "r2scan_rvv10_gap_without_spin_orbit_coupling_eV": 2.75, "spin_orbit_coupling_included": false, "bare_ionisation_energy_eV": 5.33, "bare_electron_affinity_eV": 1.94}, "film": {"formula": "PbTe", "space_group": "Fm-3m", "lattice_lengths_A": [6.508, 6.508, 6.508], "face": "(100)", "cells_in_the_ending": 1, "outer_planes_before_relaxing": "PbTe, PbTe at 3.3 Å", "on_the_relaxed_bare_face": "each element's outermost atom lies at a depth of 0.0 Å for Te and 0.2 Å for Pb", "note": "The lattice lengths are the unstrained crystal's, and the bare levels the strained film's.", "hse06_gap_eV": 0.2, "r2scan_rvv10_gap_without_spin_orbit_coupling_eV": 1.03, "spin_orbit_coupling_included": true, "bare_ionisation_energy_eV": 4.66, "bare_electron_affinity_eV": 4.46}, "fit": "4 cells of PbTe(100) on 5 of CaS(100), with [01-1] along [01-3], in 80.8 Å² and 126 atoms; the film is strained by −2.4% and −2.4% in the plane and +0.3% along its normal", "values": {"valence_offset_eV": 1.16, "conduction_offset_eV": -2.03, "work_of_separation_J_per_m2": 0.4, "shortest_distance_across_A": 3.03, "interface_dipole_eV": 0.49, "alignment": "straddling (type I), with the lower conduction edge in PbTe and the higher valence edge in PbTe"}, "standard_errors": {}, "definitions": {"valence_offset_eV": "The film's valence edge less the substrate's.", "conduction_offset_eV": "The film's conduction edge less the substrate's.", "work_of_separation_J_per_m2": "The energy to part the interface into two relaxed slabs, with the film still strained.", "shortest_distance_across_A": "The shortest distance between an atom of the substrate and one of the film.", "interface_dipole_eV": "How far joining raises the film's levels against the substrate's, from where a common vacuum level puts them."}, "search": ["the learned potential PET-MAD, with D3's dispersion, relaxed 32 placings, and has a work of separation of 0.42 J/m² for this one", "CaS ends, before relaxing and in one cell of its face, in CaS, CaS at 2.8 Å", "PbTe ends, before relaxing and in one cell of its face, in PbTe, PbTe at 3.3 Å"], "other_endings": [], "bonding": "shortest distance across 3.03 Å (Pb–S, the film's atom first); contacts within 1.17 times their covalent radii and 0.7 Å of both atoms' shortest: Te–Ca 5.0 per nm² at 3.59–3.61 Å, Pb–Ca 1.2 per nm² at 3.60 Å", "structure": {"cell_A": [[4.019, 8.039, 0.0], [-8.039, 4.019, 0.0], [0.0, 0.0, 53.76]], "symbols": "Ca S Ca S Ca S Ca S Ca S Ca S Ca S Ca S Ca S Ca S Ca S Ca S Ca S Ca S Ca S Ca S Ca S Ca S Ca S Ca S Ca S Ca S Ca S Ca S Ca S Ca S Ca S Ca S Ca S Ca S Ca S Ca S Ca S Ca S Ca S Pb Te Pb Te Pb Te Pb Te Pb Te Pb Te Pb Te Pb Te Pb Te Pb Te Pb Te Pb Te Pb Te Pb Te Pb Te Pb Te Pb Te Pb Te Pb Te Pb Te Pb Te Pb Te Pb Te Pb Te Pb Te Pb Te Pb Te Pb Te", "substrate_atoms": 70, "positions_from_the_learned_potential_A": [[-4.02, 4.02, 7.0], [-2.01, 6.03, 6.91], [-2.01, 6.03, 9.75], [-4.02, 4.02, 9.79], [-4.02, 4.02, 12.61], [-2.01, 6.03, 12.61], [-2.01, 6.03, 15.45], [-4.02, 4.02, 15.45], [-4.02, 4.02, 18.3], [-2.01, 6.03, 18.3], [-2.03, 6.03, 21.13], [-4.03, 4.0, 21.15], [-3.96, 4.0, 23.97], [-2.05, 6.01, 23.94], [-4.02, 8.04, 7.0], [-2.01, 10.05, 6.91], [-2.01, 10.05, 9.75], [-4.02, 8.04, 9.79], [-4.02, 8.04, 12.61], [-2.01, 10.05, 12.61], [-2.01, 10.05, 15.45], [-4.02, 8.04, 15.45], [-4.02, 8.04, 18.3], [-2.01, 10.05, 18.3], [-2.01, 10.05, 21.14], [-4.01, 8.06, 21.15], [-4.08, 8.06, 23.96], [-2.01, 10.05, 24.16], [-4.02, 12.06, 7.0], [-6.03, 6.03, 6.91], [-6.03, 6.03, 9.75], [-4.02, 12.06, 9.79], [0.0, 0.0, 12.61], [-6.03, 6.03, 12.61], [-6.03, 6.03, 15.45], [0.0, 0.0, 15.45], [0.0, 0.0, 18.3], [-6.03, 6.03, 18.3], [-6.01, 6.03, 21.13], [-8.01, 4.01, 21.15], [0.02, 0.06, 23.97], [-5.99, 6.06, 23.93], [0.0, 4.02, 7.0], [2.01, 6.03, 6.91], [2.01, 6.03, 9.75], [0.0, 4.02, 9.79], [0.0, 4.02, 12.61], [2.01, 6.03, 12.61], [2.01, 6.03, 15.45], [0.0, 4.02, 15.45], [0.0, 4.02, 18.3], [2.01, 6.03, 18.3], [2.01, 6.05, 21.14], [-0.0, 4.02, 21.1], [-0.0, 4.02, 23.83], [1.99, 6.07, 23.94], [0.0, 8.04, 7.0], [-2.01, 2.01, 6.91], [-2.01, 2.01, 9.75], [0.0, 8.04, 9.79], [0.0, 8.04, 12.61], [-2.01, 2.01, 12.61], [-2.01, 2.01, 15.45], [0.0, 8.04, 15.45], [0.0, 8.04, 18.3], [-2.01, 2.01, 18.3], [-2.01, 1.99, 21.13], [-0.03, 8.05, 21.15], [-0.02, 7.98, 23.97], [-1.99, 1.97, 23.94], [-4.01, 6.05, 46.65], [-1.0, 7.05, 46.85], [-1.0, 7.06, 43.69], [-4.02, 6.05, 43.56], [-4.01, 6.05, 40.29], [-1.0, 7.06, 40.29], [-1.0, 7.06, 37.03], [-4.01, 6.05, 37.03], [-4.01, 6.05, 33.77], [-1.0, 7.06, 33.77], [-0.99, 7.1, 30.44], [-4.01, 6.05, 30.44], [-4.02, 6.05, 27.35], [-0.98, 7.07, 27.31], [-2.0, 10.07, 46.65], [-3.01, 3.03, 46.85], [-3.01, 3.04, 43.69], [-2.01, 10.07, 43.56], [-2.0, 10.07, 40.29], [-3.01, 3.04, 40.29], [-3.01, 3.04, 37.03], [-2.0, 10.07, 37.03], [-2.0, 10.07, 33.77], [-3.01, 3.04, 33.77], [-3.04, 3.04, 30.44], [-2.0, 10.07, 30.52], [-2.01, 10.07, 27.13], [-3.03, 3.06, 27.3], [0.01, 4.04, 46.65], [-5.01, 9.06, 46.85], [-5.02, 9.07, 43.69], [0.0, 4.04, 43.56], [0.01, 4.04, 40.29], [-5.02, 9.07, 40.29], [-5.02, 9.07, 37.03], [0.01, 4.04, 37.03], [0.01, 4.04, 33.77], [-5.02, 9.07, 33.77], [-4.98, 9.07, 30.43], [0.01, 4.04, 30.4], [0.01, 4.05, 27.39], [-5.0, 9.04, 27.3], [2.02, 8.06, 46.65], [-7.02, 5.04, 46.85], [-7.03, 5.05, 43.69], [2.01, 8.06, 43.56], [2.02, 8.06, 40.29], [-7.03, 5.05, 40.29], [-7.03, 5.05, 37.03], [2.02, 8.06, 37.03], [2.02, 8.06, 33.77], [-7.03, 5.05, 33.77], [-7.03, 5.01, 30.44], [2.02, 8.06, 30.44], [2.01, 8.07, 27.36], [-7.05, 5.02, 27.3]], "relaxed_positions_A": [[-4.02, 4.02, 7.0], [-2.01, 6.03, 6.91], [-2.01, 6.03, 9.75], [-4.02, 4.02, 9.79], [-4.02, 4.02, 12.61], [-2.01, 6.03, 12.61], [-2.01, 6.03, 15.45], [-4.02, 4.02, 15.45], [-4.02, 4.02, 18.3], [-2.01, 6.03, 18.3], [-2.03, 6.03, 21.13], [-4.02, 4.0, 21.14], [-3.97, 4.0, 23.96], [-2.05, 6.01, 23.93], [-4.02, 8.04, 7.0], [-2.01, 10.05, 6.91], [-2.01, 10.05, 9.75], [-4.02, 8.04, 9.79], [-4.02, 8.04, 12.61], [-2.01, 10.05, 12.61], [-2.01, 10.05, 15.45], [-4.02, 8.04, 15.45], [-4.02, 8.04, 18.3], [-2.01, 10.05, 18.3], [-2.01, 10.05, 21.14], [-4.01, 8.06, 21.14], [-4.07, 8.06, 23.96], [-2.01, 10.05, 24.14], [-4.02, 12.06, 7.0], [-6.03, 6.03, 6.91], [-6.03, 6.03, 9.75], [-4.02, 12.06, 9.79], [0.0, 0.0, 12.61], [-6.03, 6.03, 12.61], [-6.03, 6.03, 15.45], [0.0, 0.0, 15.45], [0.0, 0.0, 18.3], [-6.03, 6.03, 18.3], [-6.01, 6.03, 21.13], [-8.01, 4.01, 21.14], [0.02, 0.05, 23.96], [-5.99, 6.06, 23.93], [0.0, 4.02, 7.0], [2.01, 6.03, 6.91], [2.01, 6.03, 9.75], [0.0, 4.02, 9.79], [0.0, 4.02, 12.61], [2.01, 6.03, 12.61], [2.01, 6.03, 15.45], [0.0, 4.02, 15.45], [0.0, 4.02, 18.3], [2.01, 6.03, 18.3], [2.01, 6.05, 21.13], [-0.0, 4.02, 21.09], [0.0, 4.02, 23.83], [1.98, 6.07, 23.93], [0.0, 8.04, 7.0], [-2.01, 2.01, 6.91], [-2.01, 2.01, 9.75], [0.0, 8.04, 9.79], [0.0, 8.04, 12.61], [-2.01, 2.01, 12.61], [-2.01, 2.01, 15.45], [0.0, 8.04, 15.45], [0.0, 8.04, 18.3], [-2.01, 2.01, 18.3], [-2.01, 1.99, 21.13], [-0.02, 8.04, 21.14], [-0.02, 7.99, 23.96], [-1.98, 1.97, 23.93], [-4.01, 6.05, 46.64], [-0.99, 7.05, 46.84], [-1.0, 7.05, 43.68], [-4.02, 6.05, 43.55], [-4.01, 6.05, 40.28], [-1.0, 7.06, 40.28], [-1.0, 7.06, 37.02], [-4.01, 6.05, 37.02], [-4.01, 6.05, 33.76], [-1.0, 7.06, 33.76], [-1.0, 7.1, 30.45], [-4.01, 6.05, 30.46], [-4.01, 6.05, 27.38], [-0.97, 7.08, 27.31], [-2.0, 10.07, 46.64], [-3.0, 3.03, 46.84], [-3.01, 3.04, 43.68], [-2.01, 10.06, 43.55], [-2.0, 10.07, 40.28], [-3.01, 3.04, 40.28], [-3.01, 3.04, 37.02], [-2.0, 10.07, 37.02], [-2.0, 10.07, 33.76], [-3.01, 3.04, 33.76], [-3.05, 3.04, 30.44], [-2.0, 10.07, 30.52], [-2.0, 10.07, 27.18], [-3.03, 3.07, 27.31], [0.01, 4.04, 46.64], [-5.01, 9.06, 46.84], [-5.02, 9.06, 43.68], [0.0, 4.04, 43.55], [0.01, 4.04, 40.28], [-5.02, 9.07, 40.28], [-5.02, 9.07, 37.02], [0.01, 4.04, 37.02], [0.01, 4.04, 33.76], [-5.02, 9.07, 33.76], [-4.98, 9.07, 30.44], [0.01, 4.04, 30.44], [0.01, 4.05, 27.43], [-4.99, 9.04, 27.31], [2.02, 8.06, 46.64], [-7.02, 5.04, 46.84], [-7.03, 5.04, 43.68], [2.01, 8.06, 43.55], [2.02, 8.06, 40.28], [-7.03, 5.05, 40.28], [-7.03, 5.05, 37.02], [2.02, 8.06, 37.02], [2.02, 8.06, 33.76], [-7.03, 5.05, 33.76], [-7.03, 5.01, 30.44], [2.02, 8.06, 30.46], [2.02, 8.07, 27.38], [-7.05, 5.03, 27.31]], "largest_force_eV_per_A": 0.028}, "notes_on_the_results": {"warnings": ["Spin–orbit coupling may close or invert PbTe's gap, so its edges may be out by a few tenths of an eV.", "The comparison with measurements had no search of the whole zone, and took every spin–orbit shift from r²SCAN, so it doesn't test how the edges of PbTe are found here."]}, "run_times": ["structure search with the learned potential PET-MAD and D3 (126 atoms): 118 s on 16 vCPUs (AMD EPYC).", "r²SCAN+rVV10 potentials and edges of a bulk crystal in our DFT code, 2 runs (2 atoms): 4 to 8 s each on 16 vCPUs (AMD EPYC, Intel Xeon).", "HSE06 band edges of a bulk crystal in our DFT code, 2 runs (2 atoms): 7 to 10 s each on 16 vCPUs (AMD EPYC, Intel Xeon).", "r²SCAN+rVV10 relaxation of a slab in our DFT code, 3 runs (56 to 126 atoms): 25 to 239 s each on 16 vCPUs (AMD EPYC).", "r²SCAN+rVV10 single point of a slab in our DFT code, 3 runs (56 to 126 atoms): 59 to 439 s each on 16 vCPUs (AMD EPYC).", "HSE06 band edges of CaS, at listed points and over the zone, in our DFT code (2 atoms): 6 s on 16 vCPUs (Intel Xeon).", "HSE06 band edges of PbTe, at listed points and over the zone, in our DFT code (2 atoms): 8 s on 16 vCPUs (AMD EPYC).", "HSE06 band edges of PbTe over the zone, without and with spin–orbit coupling, each started from r²SCAN, in our DFT code (2 atoms): 23 s on 16 vCPUs (Intel Xeon)."]}